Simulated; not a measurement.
{"formula": "Ti4BBi2", "space_group": "I4/m", "property": "Bader charges", "method": {"name": "r²SCAN, with Bader's analysis of the density", "program": "our DFT code", "known_error": "In our tests on over 100 crystals, our DFT code's and VASP's mean charges of an element differed by 0.01 e in the median, and by about 0.3 e at most, in perchlorates, where our DFT code's match a calculation with all the electrons."}, "notes": ["Sites are numbered by element in the order of the structure's list, and are given only where an element's atoms differ by 0.05 e or more.", "A Bader charge is not an oxidation state: in a salt it's usually smaller, and in an alloy it also counts how the atoms share the space.", "Our own script averages the atoms' charges, and gives any maximum of the density on a bond between two like atoms of a non-metal or metalloid to those atoms.", "Electrons between the atoms, as in an electride, count as an atom's unless the density has a maximum there.", "The values leave out spin–orbit coupling.", "The remaining notes are on the crystal's structure and ground state.", "r²SCAN can give a metal moments that are too large, or that the real one lacks, and can choose the wrong order."], "caution": "The crystal's structure or ground state is in some doubt; see the notes after the results.", "structure": {"cell": {"a": 10.328, "c": 4.862}, "sites": [["Ti", "8h", 0.0691, 0.1753, 0], ["Ti", "8h", 0.3095, 0.4237, 0], ["B", "4e", 0, 0, 0.3128], ["Bi", "8h", 0.1427, 0.6427, 0]], "relaxed_in": "r²SCAN", "starting_structure": "a guess, made by putting other elements into another crystal's structure, and relaxing or resizing it with learned potentials"}, "values": {"mean_charges_e": {"Ti": 1.04, "B": -1.79, "Bi": -1.19}, "charges_of_unlike_sites_e": {"Ti1": 0.98, "Ti2": 1.1}, "mean_basin_volumes_Å3": {"Ti": 12.1, "B": 13.3, "Bi": 34.0}}, "ground_state": {"method": "r²SCAN", "program": "our DFT code", "energy_above_hull_meV_per_atom": 0, "magnetic_order": "antiferromagnetic"}, "notes_on_the_results": {"notes": ["The remaining notes are on the crystal's structure and ground state.", "Learned potentials relaxed some other structures of this formula and put them higher, and DFT didn't calculate them, so one may still be lower."]}, "run_times": {"this_property": ["Our DFT code, r²SCAN single point with Bader charges (14 atoms, 375 k-points, spin-polarised): 4.3 min on 16 vCPUs (AMD EPYC)."]}}